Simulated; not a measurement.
{"property": "segregation of a dopant, solute or vacancy to a planar fault", "host": "SiC", "host_structure": "4H", "fault": "double Shockley stacking fault (6,2) on (0 0 0 1)", "guest": "P on a site of C, at a charge of +1", "series": ["Guests on sites of C at the double Shockley stacking fault (6,2) on (0 0 0 1) in 4H-SiC"], "definition": "A segregation energy is that of the cell with the guest at a site, less that with it at the reference, 14.2 Å from the fault's middle. A negative one means that the fault binds the guest. The fault's numbers are Zhdanov's, counted towards the Si face. The cell has a uniform background of opposite charge, and no free carriers. The record is for this charge alone, which needn't be the stable one. The fault is polar: in r²SCAN an electron's potential energy steps by −0.258 eV across it, as the height rises towards the cation face. So a positive guest lies 0.258 eV higher anywhere above the fault, until free carriers screen the step. Its energies are shifted to count from the crystal on the other side, with the repeated cell's own field taken out. Every method takes r²SCAN's step, so they agree more than they otherwise would. The perfect crystal has two unlike sites, and the reference is the lower, which is cubic. Far from the fault the hexagonal one lies 0.013 eV higher in r²SCAN, and that much of such a site's energy isn't the fault's doing.", "method": "r²SCAN in VASP 6.6.1, with plane waves and PAW, in a fixed periodic cell of 288 sites, in which the faults lie 30 Å apart and the guest 10.7 Å from its images. The learned potential PET-MAD, which knows no charge, relaxed 24 starts, with the guest or its neighbours pushed off each site. r²SCAN relaxed every atom, from each ideal site, shaken and without symmetry. It took the PAW files C, Si and P, and our own optimiser moved the atoms. Any Bader charges are critic2's, on VASP's grid, and any moments are within the PAW spheres. The plane waves had a cutoff of 500 eV, with Gaussian smearing of 0.01 eV, and energies are taken to zero width. The k-mesh was 2×2×1, shifted off Γ. Each final structure was run with and without spin, unless it had closed shells and a gap of over 0.4 eV, and the lower state kept. HSE06 and PBEsol repeated the main sites as single points on r²SCAN's structures, at 500 and 500 eV. The structures were scaled by 1.001 for PBEsol, which brings the pure host to that functional's own volume. HSE06 began from r²SCAN's spin, at the one k-point (¼, ¼, ¼) and with a coarser grid for the orbitals, and its energies add r²SCAN's change from those to its own mesh and grid. There is no spin–orbit coupling, and no vibration or temperature. Neighbours are listed out to 2.30 Å, or to 1.22 times the nearest one's distance if that is more. The clean fault's and the perfect crystal's values are from smaller cells, with their own meshes and cutoffs. VASP's warning BRMIX is harmless where it comes from starting a charged cell with neutral atoms' densities.", "known_errors": "No segregation energy has been checked against a measurement. Wider or longer cells moved ten guests' energies by 0.003 eV (3%) on average, and at most by 0.019. A search with about three times the starts, and harder shakes, changed one of 32 cases drawn at random by over 0.01 eV: an interstitial H, by 0.08. None of those guests had a lone pair. Any checks and tests that are quoted were made in another program, our DFT code, on like cells. On 33 cases in semiconductors, the two programs' segregation energies differed on average by 0.005 eV (2%) in r²SCAN and 0.004 (2%) in HSE06, and at most by 0.04 of 1.5 eV.", "segregation_energy_on_the_site_nearest_the_fault's_middle_eV": {"r2SCAN": 0.171, "HSE06": 0.172, "PBEsol": 0.176}, "agreement": "The methods agree on the sign. They span 0.005, or 3% of their mean size.", "lowest_site_near_the_fault": {"height_ang": -4.09, "segregation_energy_eV": {"r2SCAN": 0.011, "HSE06": 0.006, "PBEsol": 0.016}}, "sites": [{"height_ang": 0.94, "segregation_energy_eV": {"r2SCAN": 0.171, "HSE06": 0.172, "PBEsol": 0.176}, "r2SCAN": {"without_the_guest": {"stacking": "cubic", "neighbours_ang": "3 Si at 1.883, 1 Si at 1.888"}, "neighbours_ang": "3 Si at 2.139, 1 Si at 2.147", "move_off_the_site_ang": 0.01, "bader_charge_e": -2.0, "gap_on_a_mesh_that_misses_the_band_edges_eV": 1.82}}, {"height_ang": -1.57, "segregation_energy_eV": {"r2SCAN": 0.105, "HSE06": 0.104, "PBEsol": 0.11}, "r2SCAN": {"without_the_guest": {"stacking": "cubic", "neighbours_ang": "3 Si at 1.883, 1 Si at 1.888"}, "neighbours_ang": "3 Si at 2.140, 1 Si at 2.147", "move_off_the_site_ang": 0.01, "bader_charge_e": -2.0, "gap_on_a_mesh_that_misses_the_band_edges_eV": 1.88}}, {"height_ang": 3.46, "segregation_energy_eV": {"r2SCAN": 0.235}, "r2SCAN": {"without_the_guest": {"stacking": "cubic", "neighbours_ang": "3 Si at 1.883, 1 Si at 1.888"}, "neighbours_ang": "3 Si at 2.139, 1 Si at 2.147", "move_off_the_site_ang": 0.01, "bader_charge_e": -2.0, "gap_on_a_mesh_that_misses_the_band_edges_eV": 1.83}}, {"height_ang": -4.09, "segregation_energy_eV": {"r2SCAN": 0.011, "HSE06": 0.006, "PBEsol": 0.016}, "r2SCAN": {"without_the_guest": {"stacking": "cubic", "neighbours_ang": "4 Si at 1.884"}, "neighbours_ang": "3 Si at 2.140, 1 Si at 2.152", "move_off_the_site_ang": 0.02, "bader_charge_e": -2.0, "gap_on_a_mesh_that_misses_the_band_edges_eV": 2.02}}, {"height_ang": 13.53, "segregation_energy_eV": {"r2SCAN": 0.271}, "r2SCAN": {"without_the_guest": {"stacking": "hexagonal", "neighbours_ang": "3 Si at 1.882, 1 Si at 1.892"}, "neighbours_ang": "3 Si at 2.140, 1 Si at 2.157", "move_off_the_site_ang": 0.0, "bader_charge_e": -2.0, "gap_on_a_mesh_that_misses_the_band_edges_eV": 2.33}}, {"height_ang": -14.16, "role": "the reference", "stands_at_eV": 0.0, "r2SCAN": {"without_the_guest": {"stacking": "cubic", "neighbours_ang": "4 Si at 1.885"}, "neighbours_ang": "3 Si at 2.143, 1 Si at 2.149", "move_off_the_site_ang": 0.03, "bader_charge_e": -2.1, "gap_on_a_mesh_that_misses_the_band_edges_eV": 2.39}}], "clean_fault_r2SCAN": {"energy_mJ_per_m2": -1.0, "expansion_along_the_normal_ang": -0.014, "volume_for_each_site_ang3": 10.31}, "perfect_crystal_r2SCAN": {"space_group": "P6_3mc (186)", "unstrained_cell_to_which_the_indices_refer": {"a_ang": 3.076, "b_ang": 3.076, "c_ang": 10.071, "alpha": 90.0, "beta": 90.0, "gamma": 120.0}, "bulk_modulus_at_fixed_shape_and_sites_GPa": 228, "unstrained_gap_on_its_own_denser_mesh_eV": 2.61}, "structures_r2SCAN": {"about": "The atoms are those nearest the guest, in Å from it, with z along the fault's normal.", "cell_ang": [[9.228, -5.328, 0.0], [0.0, 10.655, 0.0], [-1.538, 0.888, 30.199]], "at_a_height_of_0.94_ang": ["P 0.000 0.000 0.000", "Si 1.743 1.006 0.725", "Si -1.743 1.006 0.725", "Si 0.000 -2.013 0.725", "Si 0.000 0.000 -2.147", "C 1.564 2.705 0.007", "C 3.125 0.001 0.007", "C -1.561 -2.707 0.006", "C 1.562 -2.707 0.007", "C -3.125 0.001 0.007", "C -1.563 2.705 0.006", "C 1.565 -0.903 -2.557", "C -1.565 -0.904 -2.558", "C 0.000 1.807 -2.558", "C 1.563 0.903 2.571", "C 0.000 -1.805 2.571", "C -1.564 0.903 2.571"], "at_the_reference": ["P 0.000 0.000 0.000", "Si 0.001 -2.009 0.746", "Si 1.740 1.004 0.746", "Si -1.740 1.004 0.746", "Si 0.000 0.000 -2.149", "C 1.568 -0.905 -2.535", "C -1.567 -0.905 -2.535", "C 0.000 1.810 -2.535", "C -1.561 -2.707 0.026", "C -3.124 0.001 0.026", "C -1.562 2.706 0.027", "C 1.564 2.705 0.027", "C 3.125 0.000 0.027", "C 1.563 -2.707 0.027", "C 0.000 -1.806 2.596", "C 1.564 0.903 2.596", "C -1.564 0.903 2.596", "Si 0.000 0.000 3.184"]}, "run_times": ["r²SCAN relaxation of the perfect crystal, in VASP (8 atoms): 614 s on 16 vCPUs (AMD EPYC).", "r²SCAN relaxation of a fault, with single points of it and of the perfect crystal, in VASP, 2 runs (24 to 40 atoms): 540 to 1,242 s each on 32 vCPUs (AMD EPYC).", "a search of a guest's sites and forms on the learned potential PET-MAD (288 atoms): 190 s on 16 vCPUs (Intel Xeon).", "r²SCAN runs of the wide cell without a guest, in VASP, 2 runs (288 atoms): 1,149 to 5,371 s each on 32 vCPUs (AMD EPYC, Intel Xeon).", "r²SCAN relaxation and single point of a guest at one site, in VASP, 6 runs (288 atoms): 3,578 to 8,130 s each on 32 vCPUs (AMD EPYC, Intel Xeon).", "HSE06 single points on r²SCAN's structures, in VASP, 4 runs (288 atoms): 2,350 to 3,005 s each on 32 vCPUs (AMD EPYC, Intel Xeon).", "PBEsol search for the perfect crystal's volume, in VASP (8 atoms): 41 s on 16 vCPUs (AMD EPYC).", "PBEsol single points on r²SCAN's structures, in VASP, 4 runs (288 atoms): 336 to 439 s each on 32 vCPUs (AMD EPYC)."]}